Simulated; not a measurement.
{"series": "Fe clusters on Si(111), with one CH₃ on each top Si atom", "what_changes": "the number of atoms", "about": "These values are gathered from the members' own records, and the series may have further members that aren't given here. A pair of members is compared in the methods that have both. The methods disagree on it if two put it in opposite orders, each by more than any stated margin, and it's otherwise too close to tell if one is within that margin. Signs are counted likewise. A percentage is null where the mean size is within the margin. Agreement between methods doesn't show that they're right.", "quantities": [{"quantity": "binding of the last atom, against a lone adatom, in eV", "methods_and_checks": ["Slab DFT in our DFT code, on the lowest flat and heaped clusters that a search with learned potentials and DFT found. Each semilocal method relaxed those, and any hybrid's or VASP's values are single points. A positive binding is a gain. One that breaks or much stretches a bond of the slab counts as reacted, and is used only where no other was found, or where most clusters react. A cluster is heaped if an atom sits on top of others, or stands over 1.2 Å above one and clearly further from the slab, so an upright one counts. Any other is called flat, and can be tilted, puckered or even three-dimensional. Either may be a saddle. This method missed our own marks against measurements. In r²SCAN+rVV10, dimers' binding on metals had a median error of 47% (0.09 eV; always guessing the measured median gives 34%), too strong in 6 of 14, with the right sign in 10 of 11 changes over 0.1 eV. Lone atoms' binding, nearly all on metals, had a median error of 26% (0.53 eV; always guessing the measured median gives 15%), too strong in 21 of 26, with the right sign in 48 of 62 changes over 0.1 eV. Whether the flat cluster of six is the lower gave the observed wetting in 50 of 59 pairs, and wrongly said 'wets' in 9 and 'does not wet' in 0, while guessing that metals alone are wetted gets 50. No nitride, silica or passivated face was among these. The search can miss a form's lowest cluster, and the slab, its mesh or a sheet's cell can be too small. A search of twice the effort from another seed, on 25 random pairs whose surface mostly stays intact, ended over 0.1 eV lower for 8 of 129 structures and as much higher for 1 (by at most 1.2 eV, or 11% of that one's binding against free atoms). It found 6 forms that the first hadn't, and missed 3. With a denser mesh (and a metal one layer thicker) or a wider sheet, the binding per atom of 12 clusters of four against free atoms moved by at most 0.09 eV (2%). Heaped less flat moved by at most 0.11 eV (10% of its mean size), but for one case whose new search missed the lowest heap, by 2.0 eV."], "members": [{"member": "2 atoms", "note": "Its flat form's atoms differ in height by 0.9 Å, so that form isn't a level layer. The cluster that the energies use lies wholly beneath the slab's top layer, so they say nothing of how the metal binds to this surface or wets it. A cluster on top may be only metastable, and bindings can't be compared between metals here. Its own record lists doubts.", "r²SCAN+rVV10": 0.1, "PBEsol": 0.15, "rev-vdW-DF2": 0.13, "HSE06+D3(BJ)": 0.09}, {"member": "3 atoms", "note": "Its flat form's atoms differ in height by 0.9 Å, so that form isn't a level layer. The cluster that the energies use lies wholly beneath the slab's top layer, so they say nothing of how the metal binds to this surface or wets it. A cluster on top may be only metastable, and bindings can't be compared between metals here. Its own record lists doubts.", "r²SCAN+rVV10": 0.19, "PBEsol": 0.69, "rev-vdW-DF2": 0.5}, {"member": "4 atoms", "note": "Its flat form's atoms differ in height by 1.1 Å, so that form isn't a level layer. The cluster that the energies use lies wholly beneath the slab's top layer, so they say nothing of how the metal binds to this surface or wets it. A cluster on top may be only metastable, and bindings can't be compared between metals here. Its own record lists doubts.", "r²SCAN+rVV10": 0.26, "PBEsol": 1.1, "rev-vdW-DF2": 1.17}, {"member": "5 atoms", "note": "Its flat form's atoms differ in height by 1.9 Å, so that form isn't a level layer. The cluster that the energies use lies wholly beneath the slab's top layer, so they say nothing of how the metal binds to this surface or wets it. A cluster on top may be only metastable, and bindings can't be compared between metals here. Its own record lists doubts.", "r²SCAN+rVV10": 0.29, "PBEsol": 1.17, "rev-vdW-DF2": 1.19}, {"member": "6 atoms", "note": "Its flat form's atoms differ in height by 1.6 Å, so that form isn't a level layer. The cluster that the energies use lies wholly beneath the slab's top layer, so they say nothing of how the metal binds to this surface or wets it. A cluster on top may be only metastable, and bindings can't be compared between metals here. In HSE06+D3(BJ) a structure is from another search. Its own record lists doubts.", "r²SCAN+rVV10": 0.83, "PBEsol": 2.45, "rev-vdW-DF2": 1.64}], "agreement": {"margin": 0.05, "all methods": {"on_each_member's_sign": {"agree": 5, "disagree": 0}, "on_each_pair's_order": {"agree": 9, "disagree": 0, "too_close_to_tell": 1}}, "PBEsol against r²SCAN+rVV10": {"on_each_member's_sign": {"agree": 5, "disagree": 0}, "on_each_pair's_order": {"agree": 9, "disagree": 0, "too_close_to_tell": 1}, "mean_difference": 0.778, "mean_absolute_difference_as_percent_of_the_mean_size": 232.9, "mean_absolute_difference_in_changes_between_members_as_percent_of_their_mean_size": 225.6}, "rev-vdW-DF2 against r²SCAN+rVV10": {"on_each_member's_sign": {"agree": 5, "disagree": 0}, "on_each_pair's_order": {"agree": 9, "disagree": 0, "too_close_to_tell": 1}, "mean_difference": 0.592, "mean_absolute_difference_as_percent_of_the_mean_size": 177.2, "mean_absolute_difference_in_changes_between_members_as_percent_of_their_mean_size": 150.6}}}, {"quantity": "energy per atom over the bulk metal, in eV", "methods_and_checks": ["Slab DFT in our DFT code, on the lowest flat and heaped clusters that a search with learned potentials and DFT found. Each semilocal method relaxed those, and any hybrid's or VASP's values are single points. A positive binding is a gain. One that breaks or much stretches a bond of the slab counts as reacted, and is used only where no other was found, or where most clusters react. A cluster is heaped if an atom sits on top of others, or stands over 1.2 Å above one and clearly further from the slab, so an upright one counts. Any other is called flat, and can be tilted, puckered or even three-dimensional. Either may be a saddle. This method missed our own marks against measurements. In r²SCAN+rVV10, dimers' binding on metals had a median error of 47% (0.09 eV; always guessing the measured median gives 34%), too strong in 6 of 14, with the right sign in 10 of 11 changes over 0.1 eV. Lone atoms' binding, nearly all on metals, had a median error of 26% (0.53 eV; always guessing the measured median gives 15%), too strong in 21 of 26, with the right sign in 48 of 62 changes over 0.1 eV. Whether the flat cluster of six is the lower gave the observed wetting in 50 of 59 pairs, and wrongly said 'wets' in 9 and 'does not wet' in 0, while guessing that metals alone are wetted gets 50. No nitride, silica or passivated face was among these. The search can miss a form's lowest cluster, and the slab, its mesh or a sheet's cell can be too small. A search of twice the effort from another seed, on 25 random pairs whose surface mostly stays intact, ended over 0.1 eV lower for 8 of 129 structures and as much higher for 1 (by at most 1.2 eV, or 11% of that one's binding against free atoms). It found 6 forms that the first hadn't, and missed 3. With a denser mesh (and a metal one layer thicker) or a wider sheet, the binding per atom of 12 clusters of four against free atoms moved by at most 0.09 eV (2%). Heaped less flat moved by at most 0.11 eV (10% of its mean size), but for one case whose new search missed the lowest heap, by 2.0 eV."], "members": [{"member": "2 atoms", "note": "Its flat form's atoms differ in height by 0.9 Å, so that form isn't a level layer. The cluster that the energies use lies wholly beneath the slab's top layer, so they say nothing of how the metal binds to this surface or wets it. A cluster on top may be only metastable, and bindings can't be compared between metals here. Its own record lists doubts.", "r²SCAN+rVV10": 1.57, "PBEsol": 1.21, "rev-vdW-DF2": 1.58}, {"member": "3 atoms", "note": "Its flat form's atoms differ in height by 0.9 Å, so that form isn't a level layer. The cluster that the energies use lies wholly beneath the slab's top layer, so they say nothing of how the metal binds to this surface or wets it. A cluster on top may be only metastable, and bindings can't be compared between metals here. Its own record lists doubts.", "r²SCAN+rVV10": 1.52, "PBEsol": 1.0, "rev-vdW-DF2": 1.44}, {"member": "4 atoms", "note": "Its flat form's atoms differ in height by 1.1 Å, so that form isn't a level layer. The cluster that the energies use lies wholly beneath the slab's top layer, so they say nothing of how the metal binds to this surface or wets it. A cluster on top may be only metastable, and bindings can't be compared between metals here. Its own record lists doubts.", "r²SCAN+rVV10": 1.48, "PBEsol": 0.8, "rev-vdW-DF2": 1.2}, {"member": "5 atoms", "note": "Its flat form's atoms differ in height by 1.9 Å, so that form isn't a level layer. The cluster that the energies use lies wholly beneath the slab's top layer, so they say nothing of how the metal binds to this surface or wets it. A cluster on top may be only metastable, and bindings can't be compared between metals here. Its own record lists doubts.", "r²SCAN+rVV10": 1.45, "PBEsol": 0.66, "rev-vdW-DF2": 1.05}, {"member": "6 atoms", "note": "Its flat form's atoms differ in height by 1.6 Å, so that form isn't a level layer. The cluster that the energies use lies wholly beneath the slab's top layer, so they say nothing of how the metal binds to this surface or wets it. A cluster on top may be only metastable, and bindings can't be compared between metals here. In HSE06+D3(BJ) a structure is from another search. Its own record lists doubts.", "r²SCAN+rVV10": 1.34, "PBEsol": 0.35, "rev-vdW-DF2": 0.87}], "agreement": {"margin": 0.04, "all methods": {"on_each_member's_sign": {"agree": 5, "disagree": 0}, "on_each_pair's_order": {"agree": 8, "disagree": 0, "too_close_to_tell": 2}}, "PBEsol against r²SCAN+rVV10": {"on_each_member's_sign": {"agree": 5, "disagree": 0}, "on_each_pair's_order": {"agree": 8, "disagree": 0, "too_close_to_tell": 2}, "mean_difference": -0.668, "mean_absolute_difference_as_percent_of_the_mean_size": 45.4, "mean_absolute_difference_in_changes_between_members_as_percent_of_their_mean_size": 288.7}, "rev-vdW-DF2 against r²SCAN+rVV10": {"on_each_member's_sign": {"agree": 5, "disagree": 0}, "on_each_pair's_order": {"agree": 8, "disagree": 0, "too_close_to_tell": 2}, "mean_difference": -0.244, "mean_absolute_difference_as_percent_of_the_mean_size": 16.8, "mean_absolute_difference_in_changes_between_members_as_percent_of_their_mean_size": 241.5}}}]}